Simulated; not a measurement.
{"series": "Selective deposition: each precursor on a layer of MeSH [methanethiol] on amorphous Al₂O₃ with 7.2 OH per nm²", "what_changes": "the precursor", "about": "These values are gathered from the members' own records, and the series may have further members that aren't given here. A pair of members is compared in the methods that have both. The methods disagree on it if two put it in opposite orders, each by more than any stated margin, and it's otherwise too close to tell if one is within that margin. Signs are counted likewise. A percentage is null where the mean size is within the margin. Agreement between methods doesn't show that they're right.", "quantities": [{"quantity": "the whole precursor's adsorption energy on the full layer, in eV", "methods_and_checks": ["Plane-wave PAW DFT on slabs in the DFT code. Learned potentials proposed the structures, r²SCAN+rVV10 converged them, and any other method is a single point on those. Energies have no zero-point terms. Each member has the fastest of its searched reactions, by transition-state theory at 250 °C and 10 Pa, so the sort can change along the series. A product can fall back until its by-product leaves, or until a further step uses it up, which is assumed to take a second. An H atom that splits off an arriving molecule on a metal is assumed not to return. The layer is one packing in a small periodic cell, on an ideal slab, and a missing molecule repeats in every cell. A real layer has a range of gaps, and boundaries and dirt, and can spread aside to make room. A co-reactant can also change it, as by hydrolysing a silane's remaining ligands. So these numbers don't say whether a real film grows. No barrier in a layer has been checked against a measurement. Forty cases on layers were searched again, from another seed and with twice the effort. In r²SCAN+rVV10, 76 bound states moved by 0.06 eV on average (5% of the binding), and three were lower by 0.2 to 0.9 eV. 126 reactions' tops moved by 0.15 eV (13% of their mean distance from the gas's level): 12 were lower by 0.2 to 1.3 eV, and 14 higher by 0.2 to 1.0. So the fastest rate at 250 °C moved over a hundredfold on 17 of 75 faces. Both searches share their potentials and their rules for sites, and can miss the same path. These are calculated steps on ideal slabs, and no forecast of whether or where a film grows, even where the methods agree. A rule that we built on such steps called 22 of 50 published cases of selective deposition rightly (44%), where always saying “no selectivity” gets 25."], "members": [{"member": "Mo(CO)₆ [hexacarbonylmolybdenum]", "r²SCAN+rVV10": -0.69, "rev-vdW-DF2": -0.54, "optB88-vdW": -0.82, "HSE06-D3(BJ)": -0.79, "ωB97M-V": -0.76}, {"member": "MoCl₅ [molybdenum pentachloride]", "r²SCAN+rVV10": -1.53, "rev-vdW-DF2": -1.42, "optB88-vdW": -1.64, "HSE06-D3(BJ)": -1.67}, {"member": "MoO₂Cl₂ [dichlorodioxomolybdenum]", "r²SCAN+rVV10": -1.14, "rev-vdW-DF2": -0.98, "optB88-vdW": -1.16, "HSE06-D3(BJ)": -1.4}], "agreement": {"margin": 0.1, "all methods": {"on_each_member's_sign": {"agree": 3, "disagree": 0}, "on_each_pair's_order": {"agree": 3, "disagree": 0}}, "rev-vdW-DF2 against r²SCAN+rVV10": {"on_each_member's_sign": {"agree": 3, "disagree": 0}, "on_each_pair's_order": {"agree": 3, "disagree": 0}, "mean_difference": 0.14, "mean_absolute_difference_as_percent_of_the_mean_size": 12.5, "mean_absolute_difference_in_changes_between_members_as_percent_of_their_mean_size": 6.0}, "optB88-vdW against r²SCAN+rVV10": {"on_each_member's_sign": {"agree": 3, "disagree": 0}, "on_each_pair's_order": {"agree": 3, "disagree": 0}, "mean_difference": -0.0867, "mean_absolute_difference_as_percent_of_the_mean_size": 7.7, "mean_absolute_difference_in_changes_between_members_as_percent_of_their_mean_size": 13.1}, "HSE06-D3(BJ) against r²SCAN+rVV10": {"on_each_member's_sign": {"agree": 3, "disagree": 0}, "on_each_pair's_order": {"agree": 3, "disagree": 0}, "mean_difference": -0.167, "mean_absolute_difference_as_percent_of_the_mean_size": 14.9, "mean_absolute_difference_in_changes_between_members_as_percent_of_their_mean_size": 19.0}}}, {"quantity": "the energy of the fastest reaction's top on the full layer, from the reactants, in eV", "methods_and_checks": ["Plane-wave PAW DFT on slabs in the DFT code. Learned potentials proposed the structures, r²SCAN+rVV10 converged them, and any other method is a single point on those. Energies have no zero-point terms. Each member has the fastest of its searched reactions, by transition-state theory at 250 °C and 10 Pa, so the sort can change along the series. A product can fall back until its by-product leaves, or until a further step uses it up, which is assumed to take a second. An H atom that splits off an arriving molecule on a metal is assumed not to return. The layer is one packing in a small periodic cell, on an ideal slab, and a missing molecule repeats in every cell. A real layer has a range of gaps, and boundaries and dirt, and can spread aside to make room. A co-reactant can also change it, as by hydrolysing a silane's remaining ligands. So these numbers don't say whether a real film grows. No barrier in a layer has been checked against a measurement. Forty cases on layers were searched again, from another seed and with twice the effort. In r²SCAN+rVV10, 76 bound states moved by 0.06 eV on average (5% of the binding), and three were lower by 0.2 to 0.9 eV. 126 reactions' tops moved by 0.15 eV (13% of their mean distance from the gas's level): 12 were lower by 0.2 to 1.3 eV, and 14 higher by 0.2 to 1.0. So the fastest rate at 250 °C moved over a hundredfold on 17 of 75 faces. Both searches share their potentials and their rules for sites, and can miss the same path. These are calculated steps on ideal slabs, and no forecast of whether or where a film grows, even where the methods agree. A rule that we built on such steps called 22 of 50 published cases of selective deposition rightly (44%), where always saying “no selectivity” gets 25."], "members": [{"member": "Mo(CO)₆ [hexacarbonylmolybdenum]", "note": "[CH₃S]* + Mo(CO)₆ → [CH₃S]Mo(CO)₅* + CO, where the inhibitor's group is in square brackets. Somewhere on its path other bonds changed too, or an inhibitor was pushed up.", "r²SCAN+rVV10": 0.61, "rev-vdW-DF2": 0.75, "optB88-vdW": 0.42, "HSE06-D3(BJ)": 0.5, "ωB97M-V": 0.5}, {"member": "MoCl₅ [molybdenum pentachloride]", "note": "[CH₃S]* + MoCl₅ → Cl* + [CH₃S]MoCl₄, where the inhibitor's group is in square brackets. Its top is a constrained structure, and no saddle. Its products apart lie higher still.", "r²SCAN+rVV10": -1.27, "rev-vdW-DF2": -1.16, "optB88-vdW": -1.38, "HSE06-D3(BJ)": -1.4}, {"member": "MoO₂Cl₂ [dichlorodioxomolybdenum]", "note": "[CH₃S]* + MoO₂Cl₂ → Cl* + [CH₃S]MoO₂Cl, where the inhibitor's group is in square brackets.", "r²SCAN+rVV10": -0.33, "rev-vdW-DF2": -0.26, "optB88-vdW": -0.43, "HSE06-D3(BJ)": -0.47}], "agreement": {"margin": 0.1, "all methods": {"on_each_member's_sign": {"agree": 3, "disagree": 0}, "on_each_pair's_order": {"agree": 3, "disagree": 0}}, "rev-vdW-DF2 against r²SCAN+rVV10": {"on_each_member's_sign": {"agree": 3, "disagree": 0}, "on_each_pair's_order": {"agree": 3, "disagree": 0}, "mean_difference": 0.107, "mean_absolute_difference_as_percent_of_the_mean_size": 14.5, "mean_absolute_difference_in_changes_between_members_as_percent_of_their_mean_size": 3.7}, "optB88-vdW against r²SCAN+rVV10": {"on_each_member's_sign": {"agree": 3, "disagree": 0}, "on_each_pair's_order": {"agree": 3, "disagree": 0}, "mean_difference": -0.133, "mean_absolute_difference_as_percent_of_the_mean_size": 18.1, "mean_absolute_difference_in_changes_between_members_as_percent_of_their_mean_size": 4.8}, "HSE06-D3(BJ) against r²SCAN+rVV10": {"on_each_member's_sign": {"agree": 3, "disagree": 0}, "on_each_pair's_order": {"agree": 3, "disagree": 0}, "mean_difference": -0.127, "mean_absolute_difference_as_percent_of_the_mean_size": 17.2, "mean_absolute_difference_in_changes_between_members_as_percent_of_their_mean_size": 1.6}}}, {"quantity": "the whole precursor's adsorption energy on the layer with one molecule missing, in eV", "methods_and_checks": ["Plane-wave PAW DFT on slabs in the DFT code. Learned potentials proposed the structures, r²SCAN+rVV10 converged them, and any other method is a single point on those. Energies have no zero-point terms. Each member has the fastest of its searched reactions, by transition-state theory at 250 °C and 10 Pa, so the sort can change along the series. A product can fall back until its by-product leaves, or until a further step uses it up, which is assumed to take a second. An H atom that splits off an arriving molecule on a metal is assumed not to return. The layer is one packing in a small periodic cell, on an ideal slab, and a missing molecule repeats in every cell. A real layer has a range of gaps, and boundaries and dirt, and can spread aside to make room. A co-reactant can also change it, as by hydrolysing a silane's remaining ligands. So these numbers don't say whether a real film grows. No barrier in a layer has been checked against a measurement. Forty cases on layers were searched again, from another seed and with twice the effort. In r²SCAN+rVV10, 76 bound states moved by 0.06 eV on average (5% of the binding), and three were lower by 0.2 to 0.9 eV. 126 reactions' tops moved by 0.15 eV (13% of their mean distance from the gas's level): 12 were lower by 0.2 to 1.3 eV, and 14 higher by 0.2 to 1.0. So the fastest rate at 250 °C moved over a hundredfold on 17 of 75 faces. Both searches share their potentials and their rules for sites, and can miss the same path. These are calculated steps on ideal slabs, and no forecast of whether or where a film grows, even where the methods agree. A rule that we built on such steps called 22 of 50 published cases of selective deposition rightly (44%), where always saying “no selectivity” gets 25."], "members": [{"member": "Mo(CO)₆ [hexacarbonylmolybdenum]", "r²SCAN+rVV10": -0.71, "rev-vdW-DF2": -0.55, "optB88-vdW": -0.84, "HSE06-D3(BJ)": -0.84, "ωB97M-V": -0.79}, {"member": "MoCl₅ [molybdenum pentachloride]", "r²SCAN+rVV10": -1.69, "rev-vdW-DF2": -1.53, "optB88-vdW": -1.75, "HSE06-D3(BJ)": -1.95}, {"member": "MoO₂Cl₂ [dichlorodioxomolybdenum]", "r²SCAN+rVV10": -1.36, "rev-vdW-DF2": -1.2, "optB88-vdW": -1.37, "HSE06-D3(BJ)": -1.63}], "agreement": {"margin": 0.1, "all methods": {"on_each_member's_sign": {"agree": 3, "disagree": 0}, "on_each_pair's_order": {"agree": 3, "disagree": 0}}, "rev-vdW-DF2 against r²SCAN+rVV10": {"on_each_member's_sign": {"agree": 3, "disagree": 0}, "on_each_pair's_order": {"agree": 3, "disagree": 0}, "mean_difference": 0.16, "mean_absolute_difference_as_percent_of_the_mean_size": 12.8, "mean_absolute_difference_in_changes_between_members_as_percent_of_their_mean_size": 0.0}, "optB88-vdW against r²SCAN+rVV10": {"on_each_member's_sign": {"agree": 3, "disagree": 0}, "on_each_pair's_order": {"agree": 3, "disagree": 0}, "mean_difference": -0.0667, "mean_absolute_difference_as_percent_of_the_mean_size": 5.3, "mean_absolute_difference_in_changes_between_members_as_percent_of_their_mean_size": 12.2}, "HSE06-D3(BJ) against r²SCAN+rVV10": {"on_each_member's_sign": {"agree": 3, "disagree": 0}, "on_each_pair's_order": {"agree": 3, "disagree": 0}, "mean_difference": -0.22, "mean_absolute_difference_as_percent_of_the_mean_size": 17.6, "mean_absolute_difference_in_changes_between_members_as_percent_of_their_mean_size": 14.3}}}, {"quantity": "the energy of the fastest reaction's top on the layer with one molecule missing, from the reactants, in eV", "methods_and_checks": ["Plane-wave PAW DFT on slabs in the DFT code. Learned potentials proposed the structures, r²SCAN+rVV10 converged them, and any other method is a single point on those. Energies have no zero-point terms. Each member has the fastest of its searched reactions, by transition-state theory at 250 °C and 10 Pa, so the sort can change along the series. A product can fall back until its by-product leaves, or until a further step uses it up, which is assumed to take a second. An H atom that splits off an arriving molecule on a metal is assumed not to return. The layer is one packing in a small periodic cell, on an ideal slab, and a missing molecule repeats in every cell. A real layer has a range of gaps, and boundaries and dirt, and can spread aside to make room. A co-reactant can also change it, as by hydrolysing a silane's remaining ligands. So these numbers don't say whether a real film grows. No barrier in a layer has been checked against a measurement. Forty cases on layers were searched again, from another seed and with twice the effort. In r²SCAN+rVV10, 76 bound states moved by 0.06 eV on average (5% of the binding), and three were lower by 0.2 to 0.9 eV. 126 reactions' tops moved by 0.15 eV (13% of their mean distance from the gas's level): 12 were lower by 0.2 to 1.3 eV, and 14 higher by 0.2 to 1.0. So the fastest rate at 250 °C moved over a hundredfold on 17 of 75 faces. Both searches share their potentials and their rules for sites, and can miss the same path. These are calculated steps on ideal slabs, and no forecast of whether or where a film grows, even where the methods agree. A rule that we built on such steps called 22 of 50 published cases of selective deposition rightly (44%), where always saying “no selectivity” gets 25."], "members": [{"member": "Mo(CO)₆ [hexacarbonylmolybdenum]", "note": "[CH₃S]* + Mo(CO)₆ → [CH₃S]Mo(CO)₅* + CO, where the inhibitor's group is in square brackets. Somewhere on its path other bonds changed too, or an inhibitor was pushed up.", "r²SCAN+rVV10": 0.35, "rev-vdW-DF2": 0.54, "optB88-vdW": 0.22, "HSE06-D3(BJ)": 0.24, "ωB97M-V": 0.3}, {"member": "MoCl₅ [molybdenum pentachloride]", "note": "[CH₃S]* + MoCl₅ → Cl* + [CH₃S]MoCl₄, where the inhibitor's group is in square brackets. Somewhere on its path other bonds changed too, or an inhibitor was pushed up.", "r²SCAN+rVV10": -1.3, "rev-vdW-DF2": -1.17, "optB88-vdW": -1.38, "HSE06-D3(BJ)": -1.53}, {"member": "MoO₂Cl₂ [dichlorodioxomolybdenum]", "note": "[CH₃S]* + MoO₂Cl₂ → Cl* + [CH₃S]MoO₂Cl, where the inhibitor's group is in square brackets.", "r²SCAN+rVV10": -0.39, "rev-vdW-DF2": -0.3, "optB88-vdW": -0.43, "HSE06-D3(BJ)": -0.54}], "agreement": {"margin": 0.1, "all methods": {"on_each_member's_sign": {"agree": 3, "disagree": 0}, "on_each_pair's_order": {"agree": 3, "disagree": 0}}, "rev-vdW-DF2 against r²SCAN+rVV10": {"on_each_member's_sign": {"agree": 3, "disagree": 0}, "on_each_pair's_order": {"agree": 3, "disagree": 0}, "mean_difference": 0.137, "mean_absolute_difference_as_percent_of_the_mean_size": 20.1, "mean_absolute_difference_in_changes_between_members_as_percent_of_their_mean_size": 6.1}, "optB88-vdW against r²SCAN+rVV10": {"on_each_member's_sign": {"agree": 3, "disagree": 0}, "on_each_pair's_order": {"agree": 3, "disagree": 0}, "mean_difference": -0.0833, "mean_absolute_difference_as_percent_of_the_mean_size": 12.3, "mean_absolute_difference_in_changes_between_members_as_percent_of_their_mean_size": 5.5}, "HSE06-D3(BJ) against r²SCAN+rVV10": {"on_each_member's_sign": {"agree": 3, "disagree": 0}, "on_each_pair's_order": {"agree": 3, "disagree": 0}, "mean_difference": -0.163, "mean_absolute_difference_as_percent_of_the_mean_size": 24.0, "mean_absolute_difference_in_changes_between_members_as_percent_of_their_mean_size": 7.3}}}]}